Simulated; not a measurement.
{"formula": "Zr2Ru5B2P", "space_group": "P4/mbm", "property": "Bader charges", "method": {"name": "r²SCAN, with Bader's analysis of the density", "program": "our DFT code", "known_error": "In our tests on over 100 crystals, our DFT code's and VASP's mean charges of an element differed by 0.01 e in the median, and by about 0.3 e at most, in perchlorates, where our DFT code's match a calculation with all the electrons."}, "notes": ["Sites are numbered by element in the order of the structure's list, and are given only where an element's atoms differ by 0.05 e or more.", "A Bader charge is not an oxidation state: in a salt it's usually smaller, and in an alloy it also counts how the atoms share the space.", "Our own script averages the atoms' charges, and gives any maximum of the density on a bond between two like atoms of a non-metal or metalloid to those atoms.", "Electrons between the atoms, as in an electride, count as an atom's unless the density has a maximum there."], "values": {"mean_charges_e": {"Zr": 1.68, "Ru": -0.43, "B": -0.39, "P": -0.4}, "charges_of_unlike_sites_e": {"Ru1": -0.52, "Ru2": -0.41}, "mean_basin_volumes_Å3": {"Zr": 12.0, "Ru": 15.3, "B": 7.8, "P": 13.7}}, "structure": {"cell": {"a": 9.259, "c": 3.021}, "sites": [["Zr", "4g", 0.1753, 0.6753, 0], ["Ru", "2c", 0, 0.5, 0.5], ["Ru", "8j", 0.0679, 0.2091, 0.5], ["B", "4g", 0.3762, 0.8762, 0], ["P", "2a", 0, 0, 0]], "relaxed_in": "r²SCAN", "starting_structure": "a guess, made by putting other elements into another crystal's structure, and relaxing or resizing it with learned potentials"}, "ground_state": {"method": "r²SCAN", "program": "our DFT code", "energy_above_hull_meV_per_atom": 0, "magnetic_order": "none"}, "run_times": {"this_property": ["Our DFT code, r²SCAN single point with Bader charges (20 atoms, 352 k-points): 22 s on 16 vCPUs (AMD EPYC)."]}}